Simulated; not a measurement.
{"property": "segregation of a dopant, solute or vacancy to a planar fault", "host": "SiC", "host_structure": "zinc-blende", "fault": "antiphase boundary on (1 1 0)", "guest": "Al on a site of Si, at a charge of −1", "series": ["Guests on sites of Si at the antiphase boundary on (1 1 0) in zinc-blende SiC"], "definition": "A segregation energy is that of the cell with the guest at a site, less that with it at the reference, 8.5 Å from the fault's middle. A negative one means that the fault binds the guest. The two elements change places across the boundary, so that as built like atoms bond, as many of each. As the clean fault relaxed, its two sides moved 0.4 Å sideways from the ideal structure's. The cell has a uniform background of opposite charge, and no free carriers. The record is for this charge alone, which needn't be the stable one.", "method": "r²SCAN, with plane waves and PAW, in a fixed periodic cell of 352 sites, in which the faults lie 17 Å apart and the guest 10.7 Å from its images. The learned potential PET-MAD, which knows no charge, relaxed 23 starts, with the guest or its neighbours pushed off each site. r²SCAN relaxed every atom, from each ideal site, shaken and without symmetry. The plane waves faded out smoothly about a cutoff of 390 eV, with Gaussian smearing of 0.01 eV, and energies are taken to zero width. The k-mesh was 2×2×1, shifted off Γ. The DFT code's search for lower electronic states ran on each final structure, and included magnetic ones. HSE06 and PBEsol repeated the main sites as single points on r²SCAN's structures, at 390 and 390 eV. The structures were scaled by 1.000 for PBEsol, which brings the pure host to that functional's own volume. There is no spin–orbit coupling, and no vibration or temperature. Neighbours are listed out to 2.30 Å, or to 1.22 times the nearest one's distance if that is more.", "known_errors": "No segregation energy has been checked against a measurement. Wider or longer cells moved ten guests' energies by 0.003 eV (3%) on average, and at most by 0.019. A search with about three times the starts, and harder shakes, changed one of 32 cases drawn at random by over 0.01 eV: an interstitial H, by 0.08. None of those guests had a lone pair.", "doubts": ["Some of these results are doubtful; see the notes after them."], "segregation_energy_on_the_site_nearest_the_fault's_middle_eV": {"r2SCAN": 0.645, "HSE06": 0.591, "PBEsol": 0.518}, "agreement": "The methods agree on the sign. They span 0.127, or 22% of their mean size.", "lowest_site_near_the_fault": {"height_ang": -2.32, "segregation_energy_eV": {"r2SCAN": -0.045, "HSE06": -0.05, "PBEsol": -0.049}}, "sites": [{"height_ang": -0.87, "segregation_energy_eV": {"r2SCAN": 0.645, "HSE06": 0.591, "PBEsol": 0.518}, "r2SCAN": {"without_the_guest": {"neighbours_ang": "1 C at 1.869, 2 C at 1.894, 1 Si at 2.290"}, "neighbours_ang": "1 C at 1.956, 2 C at 1.973, 1 Si at 2.339", "move_off_the_site_ang": 0.04, "gap_on_a_mesh_that_misses_the_band_edges_eV": 0.82}}, {"height_ang": -2.32, "segregation_energy_eV": {"r2SCAN": -0.045, "HSE06": -0.05, "PBEsol": -0.049}, "r2SCAN": {"without_the_guest": {"neighbours_ang": "2 C at 1.884, 1 C at 1.900, 1 C at 1.925"}, "neighbours_ang": "2 C at 1.975, 1 C at 1.993, 1 C at 2.024", "move_off_the_site_ang": 0.02, "gap_on_a_mesh_that_misses_the_band_edges_eV": 0.89}}, {"height_ang": -3.91, "segregation_energy_eV": {"r2SCAN": 0.115}, "r2SCAN": {"without_the_guest": {"neighbours_ang": "1 C at 1.866, 1 C at 1.881, 2 C at 1.886"}, "neighbours_ang": "1 C at 1.960, 3 C at 1.971", "move_off_the_site_ang": 0.0, "gap_on_a_mesh_that_misses_the_band_edges_eV": 0.98}}, {"height_ang": -5.43, "segregation_energy_eV": {"r2SCAN": -0.029}, "r2SCAN": {"without_the_guest": {"neighbours_ang": "2 C at 1.886, 1 C at 1.891, 1 C at 1.899"}, "neighbours_ang": "2 C at 1.973, 1 C at 1.982, 1 C at 1.992", "move_off_the_site_ang": 0.0, "gap_on_a_mesh_that_misses_the_band_edges_eV": 1.08}}, {"height_ang": -6.98, "segregation_energy_eV": {"r2SCAN": 0.054}, "r2SCAN": {"without_the_guest": {"neighbours_ang": "2 C at 1.882, 2 C at 1.887"}, "neighbours_ang": "4 C at 1.972", "move_off_the_site_ang": 0.0, "gap_on_a_mesh_that_misses_the_band_edges_eV": 1.14}}, {"height_ang": 8.52, "role": "the reference", "stands_at_eV": 0.0, "r2SCAN": {"without_the_guest": {"neighbours_ang": "4 C at 1.888"}, "neighbours_ang": "2 C at 1.973, 2 C at 1.981", "move_off_the_site_ang": 0.0, "gap_on_a_mesh_that_misses_the_band_edges_eV": 1.21}}], "clean_fault_r2SCAN": {"energy_mJ_per_m2": 2265, "expansion_along_the_normal_ang": 0.091, "volume_for_each_site_ang3": 10.39}, "perfect_crystal_r2SCAN": {"space_group": "F-43m (216)", "unstrained_cell_to_which_the_indices_refer": {"a_ang": 4.356, "b_ang": 4.356, "c_ang": 4.356, "alpha": 90.0, "beta": 90.0, "gamma": 90.0}, "bulk_modulus_at_fixed_shape_and_sites_GPa": 227, "unstrained_gap_eV": 1.72}, "structures_r2SCAN": {"about": "The atoms are those nearest the guest, in Å from it, with z along the fault's normal.", "cell_ang": [[6.161, -8.713, 0.0], [6.161, 8.713, 0.0], [0.0, 0.0, 34.066]], "at_a_height_of_-0.87_ang": ["Al 0.000 0.000 0.000", "C 0.000 -1.165 -1.571", "C -1.612 1.127 0.160", "C 1.612 1.127 0.160", "Si 0.000 -1.522 1.776", "C -1.547 1.763 1.659", "C 1.547 1.763 1.659", "Si 0.000 -0.034 -3.007", "Si -1.552 2.169 -1.403", "Si 1.551 2.169 -1.403", "Si -1.526 -2.189 -1.429", "Si 1.526 -2.189 -1.429", "Si 3.074 -0.011 0.030", "Si -3.074 -0.011 0.030", "Si 0.000 2.839 1.778", "C 0.000 -0.437 3.325", "C -1.549 -2.629 1.660", "C 1.549 -2.630 1.660"], "at_the_reference": ["Al 0.000 0.000 0.000", "C 1.611 -1.140 0.000", "C -1.611 -1.140 0.000", "C 0.000 1.139 -1.621", "C 0.000 1.139 1.621", "Si 3.077 -0.018 0.000", "Si -3.077 -0.018 0.000", "Si -1.551 -2.178 1.524", "Si 1.551 -2.178 -1.524", "Si 1.551 -2.178 1.524", "Si 1.528 2.177 -1.549", "Si 1.528 2.177 1.549", "Si -1.551 -2.178 -1.524", "Si -1.528 2.177 -1.549", "Si -1.528 2.177 1.549", "Si 0.000 0.014 -3.087", "Si 0.000 0.014 3.087"]}, "notes_on_the_results": {"doubts": ["The two farthest sites differ by 0.054 eV, or 8% of the largest energy near the fault, so the reference is that uncertain."]}, "run_times": ["r²SCAN relaxation of the perfect crystal, in the DFT code (2 atoms): 8 s on 8 vCPUs (AMD EPYC).", "a search of a boundary's structures on the learned potential PET-MAD (44 atoms): 53 s on 16 vCPUs (Intel Xeon).", "r²SCAN relaxation of a fault, with single points of it and of the perfect crystal, in the DFT code (44 atoms): 201 s on 16 vCPUs (AMD EPYC).", "a search of a guest's sites and forms on the learned potential PET-MAD (352 atoms): 209 s on 16 vCPUs (AMD EPYC).", "r²SCAN runs of the wide cell without a guest, in the DFT code, 2 runs (352 atoms): 18 to 88 s each on 16 vCPUs (AMD EPYC).", "r²SCAN relaxation and single point of a guest at one site, in the DFT code, 6 runs (352 atoms): 248 to 783 s each on 16 vCPUs (AMD EPYC, Intel Xeon).", "HSE06 single points on r²SCAN's structures, in the DFT code (352 atoms): 1,838 s on 32 vCPUs (AMD EPYC 9755).", "PBEsol search for the perfect crystal's volume, in the DFT code (2 atoms): 3 s on 8 vCPUs (AMD EPYC).", "PBEsol single points on r²SCAN's structures, in the DFT code, 3 runs (352 atoms): 310 to 353 s each on 16 vCPUs (Intel Xeon, Intel Xeon 6975P-C)."]}